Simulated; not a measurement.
{"reaction": "HfF4 + Al(CH3)2Cl → HfClF3 + Al(CH3)2F", "what": "Exchange of ligands in the gas: F on Hf changes places with Cl on the Al of Al(CH3)2Cl.", "about": "One reaction of two uncharged molecules in the gas. The first is a precursor for atomic layer or chemical vapour deposition, a fragment of one or the product of its earlier exchanges, and the other a co-reactant, etchant, by-product or radical that it may meet. Such reactions run where doses overlap, and are only analogues of those on a surface. The reaction was listed by rule, so the same pair may react faster in another way, and its molecules may never have been made. Each is taken as a monomer, though some, such as BH3 and many of Al's, dimerise. Formulas show which atoms are joined, and no multiple bonds.", "method": {"program": "PySCF 2.15.1, in Gaussian basis sets with density fitting. Elements beyond Kr have scalar-relativistic core potentials, and lighter ones no relativity.", "search": "The learned potential OrbMol-v2 searched each molecule's shapes, conformers and spins. It sought the path from random guesses with the bonds half made, and by drawing the free molecules together, and followed each saddle down on both sides. Isomers of one complex are taken to interconvert freely.", "structures": "The lowest few forms of each molecule and the lowest path's saddles were relaxed in ωB97X-D3(BJ), in def2-TZVP with def2-SVP on C and H. So were that path's intermediates, and the reactants' complex and the deepest one where the potential binds them by over 34 kJ/mol, in one whole spin. That functional also gave the harmonic vibrations (by finite differences), the dipoles, the Mayer bond orders and the Hirshfeld charges, whose free atoms are spherical, spin-restricted Hartree–Fock ones.", "energies": "Single points on those structures in def2-TZVPD, with no counterpoise correction. ωB97M-V is the main method, and each molecule has the spin that is lowest in it. Open shells are unrestricted, and so is a singlet saddle, pair's complex or molecule with a partly filled d shell, where ωB97X-D3(BJ) finds that lower. Those states were tested for stability only in that functional, from which the others start. The d⁰ molecules of Cr, Ru and Os were tested too, unless a doubt says otherwise, but are taken as open shells only where all four functionals prefer that by 8 kJ/mol or more, since exact exchange favours it. Other singlet molecules are restricted and untested. r²SCAN has no exact exchange, and usually puts barriers too low. Spin–orbit coupling is left out, but for the levels of free O, OH and halogen atoms, which are from separate first-order PBE0 runs in our DFT code.", "CCSD(T)": "On restricted Hartree–Fock orbitals with a frozen core, in def2-TZVPP, plus MP2's change on going to def2-QZVPP. It isn't extrapolated to a complete basis. Transition metals' outer s and p shells, and the d shells of Ga to Br and In to I, are correlated in these valence bases with no counterpoise correction, which overbinds their saddles and complexes (by up to 26 kJ/mol, or 39%, in a few tests in MP2).", "thermal_terms": "Ideal gases at 1 bar, of rigid rotors with unscaled harmonic vibrations, each in one conformer. The entropy of modes under about 100 cm⁻¹ is damped by Grimme's formula. All the methods share these terms.", "rates": "Transition-state theory from the free reactants over each saddle, with Eckart's tunnelling. That is in series with their meeting, as hard spheres 5 Å across, and with the products' parting, by detailed balance with such a meeting (or for a single product, with its falling apart at kT/h). They're forward rates, in the limit of high pressure, with any complex in a steady state. An error of 10 kJ/mol changes one eightfold at 300 °C. The shared entropies' error can be tenfold too, and isn't in the spread."}, "known_errors": ["Against measurements on small molecules, ωB97M-V missed three of our five marks. Its reaction enthalpies are off by 7 kJ/mol on average (8%) in 27 cases with no transition metal, which passed, and by 20 (24%) in 14 with one, which missed. Its 16 rates of abstraction are off threefold on average, which passed. Its 12 other rates are off twentyfold, and their changes between like cases by 106%, which missed. The worst are its only two of transition metals: Ti(NMe2)4 with NH3 is ten million times too slow, for no known reason, and Fe(CO)4 with H2, which changes spin, 20,000 times too fast. Its 20 activation energies are off by 7 kJ/mol (42%), which missed. In that order CCSD(T), which lacks that Ti case, is off by 6%, 16%, elevenfold, eightfold and 21%. Four more cases have no calculated rate. Nearly all the rates are of silanes and germanes, and none is of Mo, W, Ru, Rh or Ir, nor of an exchange between centres, a silylation, an addition to an oxo or a transfer of O.", "In 47 random cases with a rate, most of them small, a separate search from other random starts gave one over ten times higher in 1 (2%), by 300,000 times, and over ten times lower in 2.", "DFT refines only the potential's lowest saddle for a stage, unless that fails. "], "molecules": {"HfF4": {"spin": "singlet", "reacting_bonds": ["Hf–F 1.90 Å, order 0.98"], "charges_e": ["Hf +1.07"], "dipole_D": 0.01, "symmetry_number": 12}, "Al(CH3)2Cl": {"spin": "singlet", "reacting_bonds": ["Al–Cl 2.11 Å, order 1.14"], "charges_e": ["Al +0.58"], "dipole_D": 2.18, "symmetry_number": 2}, "HfClF3": {"spin": "singlet", "reacting_bonds": ["Hf–Cl 2.34 Å, order 1.08"], "charges_e": ["Hf +0.96"], "dipole_D": 0.05, "symmetry_number": 3}, "Al(CH3)2F": {"spin": "singlet", "reacting_bonds": ["Al–F 1.67 Å, order 1.06"], "charges_e": ["Al +0.65"], "dipole_D": 1.97, "symmetry_number": 2}}, "reaction_enthalpy_at_298_K_kJ_mol": {"ωB97M-V": -1.2, "PW6B95-D3(BJ)": -2.8, "PBE0-D3(BJ)": 0.0, "r²SCAN-D4": -1.1, "CCSD(T)": -3.9, "range": "3.9 kJ/mol, of values near zero", "signs": "too near zero to tell"}, "of_which_zero_point_kJ_mol": 0.1, "reaction_entropy_at_298_K_J_mol_K": 13.9, "ωB97M-V_reaction_free_energy_at_1_bar_kJ_mol": {"100 °C": -6.3, "200 °C": -7.5, "300 °C": -8.8, "400 °C": -10.0}, "paths": [{"whole_spin": "singlet", "tries": 64, "path": "The lowest found. A lower one may exist.", "stages": [{"no_barrier": "On the potential the free reactants can fall together into an intermediate with both the old and the new bonds with no barrier. ωB97X-D3(BJ) single points at 22 places on that approach, from +1 to -159 kJ/mol over those molecules in their lowest spins, show none over 4 kJ/mol, though one between two of them wouldn't show, and that functional and basis tend to bind more than ωB97M-V does."}, {"no_barrier": "On the potential the free products can fall together into an intermediate with both the old and the new bonds with no barrier. ωB97X-D3(BJ) single points at 20 places on that approach, from +1 to -151 kJ/mol over those molecules in their lowest spins, show none over 4 kJ/mol, though one between two of them wouldn't show, and that functional and basis tend to bind more than ωB97M-V does."}], "lowest_complexes_found": [{"what": "the products' complex", "enthalpy_over_the_free_reactants_at_298_K_kJ_mol": {"ωB97M-V": -147.7, "PW6B95-D3(BJ)": -147.8, "PBE0-D3(BJ)": -138.5, "r²SCAN-D4": -149.2, "range": "10.7 kJ/mol, 7% of their mean size", "signs": "agree"}, "entropy_at_298_K_J_mol_K": -168.3, "parting": ["Hf–F 2.12 Å, order 0.48", "Al–Cl 4.37 Å, order 0.00"], "forming": ["Hf–Cl 2.33 Å, order 1.14", "Al–F 1.83 Å, order 0.55"], "other_bonds_between_the_two": ["F–Al 1.84 Å, order 0.54"], "charge_on_the_first_reactants_atoms_e": -0.02}, {"what": "an intermediate with both the old and the new bonds", "enthalpy_over_the_free_reactants_at_298_K_kJ_mol": {"ωB97M-V": -129.4, "PW6B95-D3(BJ)": -128.2, "PBE0-D3(BJ)": -123.2, "r²SCAN-D4": -130.0, "range": "6.8 kJ/mol, 5% of their mean size", "signs": "agree"}, "entropy_at_298_K_J_mol_K": -165.2, "parting": ["Hf–F 2.14 Å, order 0.42", "Al–Cl 2.35 Å, order 0.52"], "forming": ["Hf–Cl 2.52 Å, order 0.64", "Al–F 1.81 Å, order 0.59"], "charge_on_the_first_reactants_atoms_e": -0.08}]}], "rates": {"no_saddle": "The methods enter only by the reaction's free energy, so their agreement says nothing of the rate's error.", "°C": [100, 200, 300, 400], "log10_rate_constant_cm3_per_molecule_and_s": {"ωB97M-V": [-9.6, -9.6, -9.5, -9.5], "PW6B95-D3(BJ)": [-9.6, -9.6, -9.5, -9.5], "PBE0-D3(BJ)": [-9.6, -9.6, -9.6, -9.5], "r²SCAN-D4": [-9.6, -9.6, -9.5, -9.5], "CCSD(T)": [-9.6, -9.5, -9.5, -9.5], "range": [0.0, 0.1, 0.1, 0.0]}, "ωB97M-V_log10_chance_per_collision": [-0.1, -0.1, -0.1, -0.1], "ωB97M-V_limited_at_300_°C_by": "the reactants' meeting, so this is only a ceiling, and the need to line up can make the real rate far lower"}, "doubts": ["Some of these results are doubtful; see the notes after them."], "notes_on_the_results": {"doubts": ["At 100 °C and 1 bar a complex's free energy in ωB97M-V is 78 kJ/mol under both the free reactants' and the products'. So once collisions have cooled it the pair can be held there, and the products may come far more slowly than this rate, which counts only free reactants."]}, "run_times": ["search over shapes, conformers and spins, with the learned potential OrbMol-v2, 4 runs (5 to 10 atoms): 14 to 28 s each on 4 vCPUs (AMD EPYC, Intel Xeon).", "ωB97X-D3(BJ) relaxations and vibrations, and single points in four functionals, in PySCF, 2 runs (5 atoms): 80 to 116 s each on 8 vCPUs (AMD EPYC).", "ωB97X-D3(BJ) relaxations and vibrations, and single points in four functionals, in PySCF, 2 runs (10 atoms): 127 to 141 s each on 4 vCPUs (AMD EPYC).", "search for a reaction's path, with the learned potential OrbMol-v2 (15 atoms): 314 s on 16 vCPUs (AMD EPYC).", "ωB97X-D3(BJ) single points along a path, in PySCF, 2 runs (15 atoms): 185 to 275 s each on 16 vCPUs (AMD EPYC).", "ωB97X-D3(BJ) relaxation of a complex, its vibrations, and single points in four functionals, in PySCF, 3 runs (15 atoms): 667 to 1,187 s each on 16 vCPUs (AMD EPYC).", "CCSD(T) in a triple-zeta basis, and MP2 in that and a quadruple-zeta one, in PySCF, 4 runs (5 to 10 atoms): 167 to 261 s each on 8 vCPUs (AMD EPYC)."]}